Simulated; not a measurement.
{"property": "energy of a planar fault", "host": "InP", "host_structure": "zinc-blende", "fault": "antiphase boundary on (1 1 0)", "condition": "2×10²⁰ free electrons per cm³", "series": ["The antiphase boundary on (1 1 0) in zinc-blende InP, by free carriers"], "definition": "The energy is the excess over the perfect crystal, for each unit of the fault's area. The two elements change places across the boundary, so that as built like atoms bond, as many of each. As it relaxed, its two sides moved 0.7 Å sideways from the ideal structure's. The carriers have a uniform background of opposite charge in place of dopants, in the neutral crystal's lattice. The smearing weakens their binding, and a deep level can draw only on the carriers of this short cell.", "method": "r²SCAN, with plane waves and PAW, in a periodic cell of 56 atoms with no vacuum, and two boundaries in its 58 Å. Its structure was searched for in the unstrained neutral crystal. The learned potential PET-MAD relaxed 4 shaken starts, and 4 in cells doubled in the plane. r²SCAN relaxed the ideal structure, the potential's lowest and a shake of the best, with the atoms and the cell's third vector free. No atom was added or removed. The best was then shaken and relaxed again with the free carriers, so a quite different form that this favours would be missed. The plane waves faded out smoothly about a cutoff of 360 eV, with Gaussian smearing of 0.1 eV, and energies are taken to zero width. It was relaxed on 12×9×1 k-points, and its energy is on 24×17×2. The DFT code's search for lower electronic states ran on each final structure, and included magnetic ones. HSE06, PBEsol and LDA repeated it as single points on r²SCAN's structures, at 300, 300 and 300 eV. The structures were scaled by 0.995 for PBEsol and 0.987 for LDA, which brings the pure host to that functional's own volume. HSE06 took the coarser mesh, and its energies add r²SCAN's change from that to the finer one. There is no spin–orbit coupling, and no vibration or temperature. Neighbours are listed out to 3.12 Å, or to 1.22 times the nearest one's distance if that is more.", "known_errors": "Boundaries of this sort haven't been checked against measurements. Cells half as long again moved 14 faults' energies by 1.2 mJ/m² (0.5%) on average, and at most by 9 (2.5%). A search with about three times the starts changed none of 19 boundaries drawn at random. The effect of strain or of carriers hasn't been checked against measurements.", "fault_energy_mJ_per_m2": {"r2SCAN": 466, "HSE06": 463, "PBEsol": 380, "LDA": 372}, "agreement": "The methods agree on the sign. They span 94, or 22% of their mean size.", "at_the_fault_r2SCAN": {"energy_for_each_cell_of_the_plane_meV": 718.1, "area_of_that_cell_ang2": 24.67, "on_the_coarser_mesh_mJ_per_m2": 466, "expansion_along_the_normal_ang": -0.004, "nearest_inequivalent_atoms": [{"element": "In", "height_ang": -5.26, "neighbours_ang": "1 P at 2.541, 1 P at 2.550, 2 P at 2.558", "bader_charge_e": 0.96}, {"element": "P", "height_ang": -5.18, "neighbours_ang": "2 In at 2.558, 1 In at 2.565, 1 In at 2.577", "bader_charge_e": -0.97}, {"element": "P", "height_ang": -3.19, "neighbours_ang": "1 In at 2.541, 3 In at 2.554", "bader_charge_e": -0.98}, {"element": "In", "height_ang": -3.08, "neighbours_ang": "2 P at 2.554, 1 P at 2.577, 1 P at 2.615", "bader_charge_e": 0.96}, {"element": "In", "height_ang": -1.01, "neighbours_ang": "1 P at 2.553, 2 P at 2.590, 1 In at 2.750", "bader_charge_e": 0.66}, {"element": "P", "height_ang": -1.0, "neighbours_ang": "1 P at 2.220, 2 In at 2.590, 1 In at 2.615", "bader_charge_e": -0.67}]}, "perfect_crystal_r2SCAN": {"space_group": "F-43m (216)", "unstrained_cell_to_which_the_indices_refer": {"a_ang": 5.907, "b_ang": 5.907, "c_ang": 5.907, "alpha": 90.0, "beta": 90.0, "gamma": 90.0}, "bulk_modulus_at_fixed_shape_and_sites_GPa": 68, "unstrained_gap_eV": 1.03, "atoms": [{"element": "In", "neighbours_ang": "4 P at 2.558", "bader_charge_e": 0.97}, {"element": "P", "neighbours_ang": "4 In at 2.558", "bader_charge_e": -0.98}]}, "structure_r2SCAN": {"space_group": "Pnnm (58)", "cell_ang": [[4.177, 0.0, 0.0], [0.0, 5.907, 0.0], [0.0, 0.0, 58.468]], "atoms_ang": ["In 2.088 3.302 1.045", "P -0.001 4.779 1.060", "In -0.001 0.348 3.152", "P 2.088 1.824 3.131", "In 2.088 3.303 5.214", "P -0.001 4.780 5.243", "In -0.001 0.347 7.344", "P 2.088 1.822 7.292", "In 2.088 3.305 9.367", "P -0.001 4.780 9.444", "In -0.001 0.363 11.546", "P 2.088 1.830 11.435", "In 2.088 3.154 13.618", "P -0.001 4.686 13.628", "P -0.001 -0.250 15.624", "In 2.088 1.283 15.634", "P 2.088 2.607 17.817", "In -0.001 4.073 17.706", "P -0.001 -0.343 19.808", "In 2.088 1.131 19.885", "P 2.088 2.615 21.960", "In -0.001 4.090 21.908", "P -0.001 -0.344 24.009", "In 2.088 1.133 24.038", "P 2.088 2.612 26.121", "In -0.001 4.089 26.100", "P -0.001 -0.343 28.192", "In 2.088 1.134 28.207", "P 2.088 2.611 30.294", "In -0.001 4.088 30.279", "P -0.001 -0.341 32.365", "In 2.088 1.135 32.386", "P 2.088 2.610 34.477", "In -0.001 4.087 34.448", "P -0.001 -0.339 36.526", "In 2.088 1.137 36.578", "P 2.088 2.610 38.678", "In -0.001 4.085 38.601", "P -0.001 -0.346 40.669", "In 2.088 1.120 40.780", "P 2.088 2.704 42.862", "In -0.001 4.236 42.852", "In -0.001 0.200 44.868", "P 2.088 1.733 44.858", "In 2.088 3.317 46.940", "P -0.001 4.783 47.051", "In -0.001 0.352 49.119", "P 2.088 1.826 49.042", "In 2.088 3.300 51.142", "P -0.001 4.775 51.194", "In -0.001 0.350 53.272", "P 2.088 1.827 53.243", "In 2.088 3.301 55.334", "P -0.001 4.778 55.355", "In -0.001 0.349 57.441", "P 2.088 1.826 57.426"]}, "notes_on_the_results": {"doubts": ["In HSE06 the DFT code warned of excitonic_instability. That is a numerical caution on a cell with little or no gap, and not a finding."]}, "run_times": ["r²SCAN relaxation of the perfect crystal, in the DFT code (2 atoms): 7 s on 8 vCPUs (AMD EPYC).", "a search of a boundary's structures on the learned potential PET-MAD (56 atoms): 46 s on 16 vCPUs (AMD EPYC).", "r²SCAN relaxation of a fault, with single points of it and of the perfect crystal, in the DFT code (56 atoms): 453 s on 16 vCPUs (AMD EPYC).", "r²SCAN relaxation of a fault under its strain or carriers, with single points of it and of the perfect crystal, in the DFT code, in which at least one calculation stopped for want of memory (56 atoms): 1,874 s on 16 vCPUs (Intel Xeon).", "HSE06 single points on r²SCAN's structures, in the DFT code (56 atoms): 627 s on 32 vCPUs (AMD EPYC).", "PBEsol search for the perfect crystal's volume, in the DFT code (2 atoms): 4 s on 8 vCPUs (AMD EPYC).", "PBEsol single points on r²SCAN's structures, in the DFT code (56 atoms): 510 s on 32 vCPUs (Intel Xeon).", "LDA search for the perfect crystal's volume, in the DFT code (2 atoms): 4 s on 8 vCPUs (AMD EPYC).", "LDA single points on r²SCAN's structures, in the DFT code (56 atoms): 159 s on 32 vCPUs (AMD EPYC)."]}